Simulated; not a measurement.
{"reaction": "CoCp2 + Si(NH2)4 → Co(NH2)Cp + Si(NH2)3(cyclo[CHCHCHCHCH])", "site": "Si(NH2)4 stands for an amino group. The surface is silicon nitride.", "what": "Exchange. It breaks Co–C and Si–N, and makes Co–N and Si–C.", "abbreviations": {"Cp": "cyclopentadienyl, C5H5"}, "about": "In area-selective deposition, unwanted growth often starts at a few sites or flaws of the surface that should stay bare. This is one first reaction at such a site, of a precursor, a fragment of one, an inhibitor, a co-reactant or a by-product. The second reactant is a small molecule that stands for one site of a surface, and its other groups only cap the bonds that would go on into the solid. It's free in the gas, so it lacks the solid's stiffness, crowding and neighbouring sites, and a cap that bends round and binds can set a value or a trend. Each molecule is taken as a monomer, though some dimerise, as many of Al's do. The entropies and rates are those of two free molecules, so they don't give a chance of sticking to a surface. The reaction was listed by rule, so the same pair may react faster in another way, and its molecules may never have been made. A complex may be held by a cap, and needn't be the lowest. Formulas show which atoms were joined at the start, and no multiple bonds.", "method": {"program": "PySCF 2.15.1, in Gaussian basis sets with density fitting. Elements beyond Kr have scalar-relativistic core potentials, and lighter ones no relativity.", "search": "The learned potential OrbMol-v2 searched each molecule's shapes, conformers and spins. It sought the path from random guesses with the bonds half made, and by drawing the free molecules together, and followed each saddle down on both sides. Isomers of one complex are taken to interconvert freely.", "structures": "The lowest few forms of each molecule and the lowest path's saddles were relaxed in ωB97X-D3(BJ), in def2-TZVP with def2-SVP on C and H. So were that path's intermediates, and the reactants' complex and the deepest one where the potential binds them by over 34 kJ/mol, in one whole spin. That functional also gave the harmonic vibrations (by finite differences), the dipoles, the Mayer bond orders and the Hirshfeld charges, whose free atoms are spherical, spin-restricted Hartree–Fock ones.", "energies": "Single points on those structures in def2-TZVPD, with no counterpoise correction. ωB97M-V is the main method, and each molecule has the spin that is lowest in it. Open shells are unrestricted, and so is a singlet saddle, pair's complex or molecule with a partly filled d shell, where ωB97X-D3(BJ) finds that lower. Those states were tested for stability only in that functional, from which the others start. The d⁰ molecules of Cr, Ru and Os were tested too, unless a doubt says otherwise, but are taken as open shells only where all four functionals prefer that by 8 kJ/mol or more, since exact exchange favours it. Other singlet molecules are restricted and untested. r²SCAN has no exact exchange, and usually puts barriers too low. Spin–orbit coupling is left out, but for the levels of free O, OH and halogen atoms, which are from separate first-order PBE0 runs in our DFT code.", "thermal_terms": "Ideal gases at 1 bar, of rigid rotors with unscaled harmonic vibrations, each in one conformer. The entropy of modes under about 100 cm⁻¹ is damped by Grimme's formula. All the methods share these terms.", "rates": "Transition-state theory from the free reactants over each saddle, with Eckart's tunnelling. That is in series with their meeting, as hard spheres 5 Å across, and with the products' parting, by detailed balance with such a meeting (or for a single product, with its falling apart at kT/h). They're forward rates, in the limit of high pressure, with any complex in a steady state. An error of 10 kJ/mol changes one eightfold at 300 °C. The shared entropies' error can be tenfold too, and isn't in the spread."}, "known_errors": ["Against measurements on small molecules, ωB97M-V missed three of our five marks. Its reaction enthalpies are off by 7 kJ/mol on average (8%) in 27 cases with no transition metal, which passed, and by 20 (24%) in 14 with one, which missed. Its 16 rates of abstraction are off threefold on average, which passed. Its 12 other rates are off twentyfold, and their changes between like cases by 106%, which missed. The worst are its only two of transition metals: Ti(NMe2)4 with NH3 is ten million times too slow, for no known reason, and Fe(CO)4 with H2, which changes spin, 20,000 times too fast. Its 20 activation energies are off by 7 kJ/mol (42%), which missed. In that order CCSD(T), which lacks that Ti case, is off by 6%, 16%, elevenfold, eightfold and 21%. Four more cases have no calculated rate. Nearly all the rates are of silanes and germanes, and none is of Mo, W, Ru, Rh or Ir, nor of an exchange between centres, a silylation, an addition to an oxo or a transfer of O.", "In 47 random cases with a rate, most of them small, a separate search from other random starts gave one over ten times higher in 1 (2%), by 300,000 times, and over ten times lower in 2.", "DFT refines only the potential's lowest saddle for a stage, unless that fails. ", "No site's model was checked against a measurement on a surface. So a small difference between two sites may be chance."], "molecules": {"CoCp2": {"spin": "doublet", "other_spins_over_it_kJ_mol": {"quartet": {"ωB97M-V": 6.2, "PW6B95-D3(BJ)": 14.9, "PBE0-D3(BJ)": 9.6, "r²SCAN-D4": 52.0}}, "reacting_bonds": ["Co–C 2.08 Å, order 0.49; summed over that group's 5 donor atoms, 2.18"], "charges_e": ["Co +0.12"], "dipole_D": 0.0, "symmetry_number": 10}, "Si(NH2)4": {"spin": "singlet", "reacting_bonds": ["Si–N 1.72 Å, order 1.18"], "charges_e": ["Si +0.46"], "dipole_D": 0.01, "symmetry_number": 4}, "Co(NH2)Cp": {"spin": "quartet", "reacting_bonds": ["Co–N 1.82 Å, order 1.07"], "charges_e": ["Co +0.33"], "dipole_D": 0.69, "symmetry_number": 1}, "Si(NH2)3(cyclo[CHCHCHCHCH])": {"spin": "singlet", "reacting_bonds": ["Si–C 1.91 Å, order 0.92"], "charges_e": ["Si +0.45"], "dipole_D": 1.3, "symmetry_number": 1}}, "reaction_enthalpy_at_298_K_kJ_mol": {"ωB97M-V": 169.2, "PW6B95-D3(BJ)": 180.7, "PBE0-D3(BJ)": 161.0, "r²SCAN-D4": 206.9, "range": "45.9 kJ/mol, 26% of their mean size", "signs": "agree"}, "of_which_zero_point_kJ_mol": -6.4, "reaction_entropy_at_298_K_J_mol_K": 65.7, "ωB97M-V_reaction_free_energy_at_1_bar_kJ_mol": {"100 °C": 144.8, "200 °C": 138.3, "300 °C": 131.8, "400 °C": 125.3}, "paths": [{"whole_spin": "doublet", "tries": 248, "path": "The lowest found, which DFT didn't confirm whole, so it has no rate. A lower one may exist.", "stages": [{"imaginary_mode_cm-1": "176i", "enthalpy_over_the_free_reactants_at_298_K_kJ_mol": {"ωB97M-V": 123.8, "PW6B95-D3(BJ)": 124.1, "PBE0-D3(BJ)": 116.7, "r²SCAN-D4": 133.4, "range": "16.7 kJ/mol, 13% of their mean size", "signs": "agree"}, "of_which_zero_point_kJ_mol": 13.6, "entropy_at_298_K_J_mol_K": -187.5, "parting": ["Co–C 3.08 Å, order 0.06", "Si–N 1.80 Å, order 0.92"], "forming": ["Co–N 1.99 Å, order 0.56", "Si–C 2.48 Å, order 0.40"], "other_bonds_between_the_two": ["Co–N 1.99 Å, order 0.56"], "charge_on_the_first_reactants_atoms_e": -0.23, "spin_on_them": 1.0, "structure_Å": "Co 0.00 0.00 0.00; C 3.21 -4.04 -1.00; H 3.70 -4.96 -0.67; C 3.67 -3.19 -2.06; H 4.56 -3.34 -2.67; C 2.79 -2.12 -2.16; H 2.86 -1.31 -2.90; C 1.80 -2.23 -1.12; H 0.77 -1.85 -1.25; C 2.06 -3.49 -0.47; H 1.46 -3.94 0.34; C -1.90 -0.19 -0.95; H -2.12 -0.95 -1.70; C -2.01 -0.34 0.46; H -2.38 -1.22 0.98; C -1.61 0.90 1.08; H -1.60 1.11 2.15; C -1.19 1.78 0.06; H -0.79 2.78 0.20; C -1.32 1.08 -1.20; H -1.06 1.49 -2.18; N 1.80 0.51 -0.66; H 1.93 0.25 -1.63; H 2.03 1.49 -0.54; Si 2.56 -0.57 0.56; N 2.88 0.60 1.84; H 3.76 1.10 1.82; H 2.15 1.21 2.19; N 4.11 -1.22 0.44; H 4.72 -1.20 1.24; H 4.29 -2.00 -0.18; N 1.00 -1.12 1.30; H 0.90 -0.88 2.27; H 0.78 -2.10 1.17"}], "lowest_complexes_found": [{"what": "the products' complex", "enthalpy_over_the_free_reactants_at_298_K_kJ_mol": {"signs": "agree"}, "entropy_at_298_K_J_mol_K": -174.3, "parting": ["Co–C 4.41 Å, order 0.00", "Si–N 1.97 Å, order 0.76"], "forming": ["Co–N 1.93 Å, order 0.65", "Si–C 2.02 Å, order 0.80"], "other_bonds_between_the_two": ["Co–N 1.94 Å, order 0.62"], "charge_on_the_first_reactants_atoms_e": -0.13, "spin_on_them": 0.99}]}, {"whole_spin": "quartet", "tries": 248, "path": "The lowest found. A lower one may exist.", "stages": [{"imaginary_mode_cm-1": "181i", "enthalpy_over_the_free_reactants_at_298_K_kJ_mol": {"ωB97M-V": 117.1, "PW6B95-D3(BJ)": 120.6, "PBE0-D3(BJ)": 106.1, "r²SCAN-D4": 158.8, "range": "52.7 kJ/mol, 42% of their mean size", "signs": "agree"}, "of_which_zero_point_kJ_mol": 10.2, "entropy_at_298_K_J_mol_K": -170.4, "parting": ["Co–C 2.82 Å, order 0.12", "Si–N 1.81 Å, order 0.91"], "forming": ["Co–N 2.09 Å, order 0.47", "Si–C 2.42 Å, order 0.46"], "other_bonds_between_the_two": ["Co–N 2.10 Å, order 0.47"], "charge_on_the_first_reactants_atoms_e": -0.13, "spin_on_them": 2.86, "structure_Å": "Co 0.00 0.00 0.00; C 2.24 -3.09 0.74; H 2.08 -3.48 -0.27; C 1.60 -1.92 1.32; H 0.52 -1.77 1.12; C 2.06 -1.87 2.70; H 1.73 -1.16 3.46; C 3.01 -2.85 2.88; H 3.59 -3.01 3.79; C 3.13 -3.61 1.66; H 3.81 -4.45 1.50; C -1.82 -0.33 -1.42; H -1.73 -0.81 -2.40; C -1.71 1.06 -1.15; H -1.55 1.84 -1.90; C -1.86 1.25 0.25; H -1.85 2.21 0.77; C -2.05 -0.02 0.85; H -2.22 -0.22 1.91; C -2.01 -1.01 -0.18; H -2.14 -2.08 -0.05; N 1.66 -0.62 -1.11; H 1.85 -0.16 -1.99; H 1.65 -1.62 -1.25; Si 2.70 -0.04 0.25; N 1.47 0.83 1.26; H 1.36 0.46 2.19; H 1.61 1.83 1.31; N 4.20 -0.74 0.61; H 4.26 -1.62 1.10; H 4.99 -0.14 0.77; N 3.32 1.45 -0.46; H 2.70 2.20 -0.74; H 4.08 1.38 -1.12"}]}], "rates": {"whole_spin": "quartet", "caution": "Some of these results are doubtful; see the notes after them.", "°C": [100, 200, 300, 400], "log10_rate_constant_cm3_per_molecule_and_s": {"ωB97M-V": [-31.8, -28.3, -26.0, -24.4], "PW6B95-D3(BJ)": [-32.4, -28.7, -26.3, -24.6], "PBE0-D3(BJ)": [-30.3, -27.1, -25.0, -23.5], "r²SCAN-D4": [-37.7, -32.9, -29.8, -27.6], "range": [7.4, 5.8, 4.8, 4.1]}, "ωB97M-V_log10_chance_per_collision": [-22.3, -18.8, -16.5, -15.0], "ωB97M-V_limited_at_300_°C_by": "a saddle", "ωB97M-V_tunnelling_factor_at_the_highest_saddle": [1.0, 1.0, 1.0, 1.0], "notes_on_the_results": {"caution": ["The doublet path has no rate, and may lie lower, so the real rate may be far higher than the one given."]}}, "doubts": ["Some of these results are doubtful; see the notes after them."], "notes_on_the_results": {"doubts": ["The highest saddle is also held by another of the model's groups (Co–N 2.10 Å, order 0.47). Unless that is a neighbouring group of the site itself, a surface may not offer it, so the saddle may lie too low.", "In DFT the doublet path stops at an intermediate, and the rest of the way wasn't followed, so a higher saddle may have been missed.", "The rate is the quartet path's, which the reactants in their lowest spins can reach only by a change of spin. That crossing wasn't calculated, and can make it far slower.", "The doublet path has no rate, and may lie lower, so the real rate may be far higher than the one given."]}, "run_times": ["search over shapes, conformers and spins, with the learned potential OrbMol-v2, 4 runs (13 to 21 atoms): 44 to 168 s each on 4 vCPUs (AMD EPYC, Intel Xeon).", "ωB97X-D3(BJ) relaxations and vibrations, and single points in four functionals, in PySCF, 4 runs (13 to 21 atoms): 249 to 5,357 s each on 8 vCPUs (AMD EPYC).", "search for a reaction's path, with the learned potential OrbMol-v2, 4 runs (34 atoms): 1,790 to 4,397 s each on 16 vCPUs (AMD EPYC, Intel Xeon).", "ωB97X-D3(BJ) saddle search and vibrations, and single points in four functionals, in PySCF, 2 runs (34 atoms): 19,872 to 20,150 s each on 32 vCPUs (AMD EPYC).", "ωB97X-D3(BJ) relaxation of a complex, its vibrations, and single points in four functionals, in PySCF (34 atoms): 12,195 s on 32 vCPUs (Intel Xeon)."]}